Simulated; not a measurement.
{"series": "Competing phases: a (110) superlattice of rutile TiO₂ and GeO₂, stress-free", "what_changes": "the number of planes of each", "about": "These values are gathered from the members' own records, and the series may have further members that aren't given here. A pair of members is compared in the methods that have both. The methods disagree on it if two put it in opposite orders, each by more than any stated margin, and it's otherwise too close to tell if one is within that margin. Signs are counted likewise. A percentage is null where the mean size is within the margin. Agreement between methods doesn't show that they're right.", "quantities": [{"quantity": "its energy over the compounds into which it could split, in meV per formula unit", "methods_and_checks": ["DFT in VASP at 0 K, in small ordered cells, from structures that the learned potential PET-MAD proposed. Each functional has its own relaxations, but for HSE06, which is on the r²SCAN+rVV10 structures. For such cells it has no check against measurements."], "members": [{"member": "3 and 1", "r²SCAN+rVV10": 27.0, "PBEsol": 16.5, "LDA": 18.5, "HSE06": 27.4}, {"member": "2 and 1", "r²SCAN+rVV10": 31.7, "PBEsol": 19.0, "LDA": 21.5, "HSE06": 32.5}, {"member": "1 and 1", "r²SCAN+rVV10": 39.3, "PBEsol": 23.2, "LDA": 27.0, "HSE06": 40.5}, {"member": "2 and 2", "r²SCAN+rVV10": 35.3, "PBEsol": 21.9, "LDA": 24.4, "HSE06": 35.9}, {"member": "1 and 3", "r²SCAN+rVV10": 28.3, "PBEsol": 17.4, "LDA": 19.7, "HSE06": 27.5}], "agreement": {"margin": 1.5, "all methods": {"on_each_member's_sign": {"agree": 5, "disagree": 0}, "on_each_pair's_order": {"agree": 8, "disagree": 0, "too_close_to_tell": 2}}, "PBEsol against r²SCAN+rVV10": {"on_each_member's_sign": {"agree": 5, "disagree": 0}, "on_each_pair's_order": {"agree": 8, "disagree": 0, "too_close_to_tell": 2}, "mean_difference": -12.7, "mean_absolute_difference_as_percent_of_the_mean_size": 39.4, "mean_absolute_difference_in_changes_between_members_as_percent_of_their_mean_size": 43.4}, "LDA against r²SCAN+rVV10": {"on_each_member's_sign": {"agree": 5, "disagree": 0}, "on_each_pair's_order": {"agree": 9, "disagree": 0, "too_close_to_tell": 1}, "mean_difference": -10.1, "mean_absolute_difference_as_percent_of_the_mean_size": 31.2, "mean_absolute_difference_in_changes_between_members_as_percent_of_their_mean_size": 31.3}, "HSE06 against r²SCAN+rVV10": {"on_each_member's_sign": {"agree": 5, "disagree": 0}, "on_each_pair's_order": {"agree": 9, "disagree": 0, "too_close_to_tell": 1}, "mean_difference": 0.44, "mean_absolute_difference_as_percent_of_the_mean_size": 2.4, "mean_absolute_difference_in_changes_between_members_as_percent_of_their_mean_size": 13.9}}}]}